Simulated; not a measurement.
{"series": "Adsorption of MoOCl4 on bare oxides", "what_changes": "the oxide", "about": "These values are gathered from the members' own records, and the series may have further members that aren't given here. A pair of members is compared in the methods that have both. The methods disagree on it if two put it in opposite orders, each by more than any stated margin, and it's otherwise too close to tell if one is within that margin. Signs are counted likewise. A percentage is null where the mean size is within the margin. Agreement between methods doesn't show that they're right.", "quantities": [{"quantity": "adsorption energy, in eV", "methods_and_checks": ["Plane-wave PAW DFT, with one adsorbate in a periodic slab's cell. A learned potential proposed the poses, r²SCAN+rVV10 relaxed the best, and the other functionals took its lowest structure, which they relaxed again on metals and left as it was elsewhere, so another form may be lower in them. Each value is for the lowest structure found in which the adsorbate stays whole, counted from the clean slab and the free adsorbate, and is negative for binding. A member that reacted in every start, or in effect in its lowest structure, is missing. Reactions weren't searched for and no barrier was calculated, so a member with no remark on a lower product may be only metastable too. Members can also differ in their cell, as each one's coverage shows, and unlike surfaces in their slab's thickness and in how fully they're ended."], "members": [{"member": "bare α-Al₂O₃(0001)", "note": "0.7 per nm²; Mo bonded to the surface's O at 1.79 Å, with 1 Mo–Cl bond much stretched, with 2 Al–O bonds of the slab opened; its class is unchecked against measurements; its own record has a doubt", "r²SCAN+rVV10": -2.82, "rev-vdW-DF2": -2.64, "RPBE-D3": -2.88, "HSE06-D3": -2.86, "ωB97M-V": -2.7}, {"member": "bare anatase TiO₂(101)", "note": "0.9 per nm²; Mo bonded to the surface's O at 1.90 Å, with 1 Mo–Cl bond much stretched; the search also met a lower product of a reaction, at -1.72 eV in r²SCAN+rVV10; its class is unchecked against measurements; its own record has a doubt", "r²SCAN+rVV10": -1.63, "rev-vdW-DF2": -1.28, "RPBE-D3": -1.45, "HSE06-D3": -1.86, "ωB97M-V": -1.68}, {"member": "bare Cu₂O(111)", "note": "0.8 per nm²; Cl bonded to the surface's Cu at 2.16 Å, with 1 Mo–Cl bond much stretched; counted from a metastable form of the clean slab; the search also met a lower product of a reaction, at -4.54 eV in r²SCAN+rVV10; its class is unchecked against measurements; its own record has a doubt", "r²SCAN+rVV10": -3.73, "rev-vdW-DF2": -3.04, "RPBE-D3": -3.26, "HSE06-D3": -3.7}, {"member": "bare monoclinic ZrO₂(-111)", "note": "0.8 per nm²; Mo bonded to the surface's O at 1.83 Å, with 1 Mo–Cl bond much stretched; its class is unchecked against measurements; its own record has a doubt", "r²SCAN+rVV10": -3.04, "rev-vdW-DF2": -2.61, "RPBE-D3": -2.7, "HSE06-D3": -3.43, "ωB97M-V": -3.26}, {"member": "bare α-MoO₃(010)", "note": "0.8 per nm²; Mo bonded to the surface's O at 2.42 Å; its class is unchecked against measurements", "r²SCAN+rVV10": -0.75, "rev-vdW-DF2": -0.58, "RPBE-D3": -0.56, "HSE06-D3": -0.84, "ωB97M-V": -0.74}, {"member": "bare monoclinic HfO₂(-111)", "note": "0.8 per nm²; Mo bonded to the surface's O at 1.84 Å; its class is unchecked against measurements", "r²SCAN+rVV10": -3.11, "rev-vdW-DF2": -2.63, "RPBE-D3": -2.65, "HSE06-D3": -3.43, "ωB97M-V": -3.29}, {"member": "bare monoclinic WO₃(001)", "note": "0.9 per nm²; Mo bonded to the surface's O at 2.26 Å; its class is unchecked against measurements", "r²SCAN+rVV10": -1.21, "rev-vdW-DF2": -0.96, "RPBE-D3": -0.78, "HSE06-D3": -1.22, "ωB97M-V": -1.19}], "agreement": {"margin": 0.05, "all methods": {"on_each_member's_sign": {"agree": 7, "disagree": 0}, "on_each_pair's_order": {"agree": 18, "disagree": 2, "too_close_to_tell": 1}}, "rev-vdW-DF2 against r²SCAN+rVV10": {"on_each_member's_sign": {"agree": 7, "disagree": 0}, "on_each_pair's_order": {"agree": 18, "disagree": 0, "too_close_to_tell": 3}, "mean_difference": 0.364, "mean_absolute_difference_as_percent_of_the_mean_size": 15.7, "mean_absolute_difference_in_changes_between_members_as_percent_of_their_mean_size": 16.5}, "RPBE-D3 against r²SCAN+rVV10": {"on_each_member's_sign": {"agree": 7, "disagree": 0}, "on_each_pair's_order": {"agree": 18, "disagree": 2, "too_close_to_tell": 1}, "mean_difference": 0.287, "mean_absolute_difference_as_percent_of_the_mean_size": 13.1, "mean_absolute_difference_in_changes_between_members_as_percent_of_their_mean_size": 16.9}, "HSE06-D3 against r²SCAN+rVV10": {"on_each_member's_sign": {"agree": 7, "disagree": 0}, "on_each_pair's_order": {"agree": 20, "disagree": 0, "too_close_to_tell": 1}, "mean_difference": -0.15, "mean_absolute_difference_as_percent_of_the_mean_size": 6.8, "mean_absolute_difference_in_changes_between_members_as_percent_of_their_mean_size": 14.6}, "ωB97M-V against r²SCAN+rVV10": {"on_each_member's_sign": {"agree": 6, "disagree": 0}, "on_each_pair's_order": {"agree": 14, "disagree": 0, "too_close_to_tell": 1}, "mean_difference": -0.05, "mean_absolute_difference_as_percent_of_the_mean_size": 4.8, "mean_absolute_difference_in_changes_between_members_as_percent_of_their_mean_size": 12.8}}}]}